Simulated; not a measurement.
{"material": "Aem2 Bi₂TeO₅(100) on P-43m Cu₃TaSe₄(110)", "family": "junctions of semiconductors and insulators", "design": {"substrate": "Cu3TaSe4", "film": "Bi2TeO5", "fit": 1}, "method": "One abrupt interface between two stoichiometric slabs in vacuum, at 0 K, with the film strained to the substrate. Indices are on the axes of each space group's standard setting. Each crystal was relaxed beforehand in r²SCAN+rVV10 in VASP. The learned potential PET-MAD ranked its faces and endings, and with D3 chose the arrangement, and but for magnetic metals and some other magnets set the film's thinning and inner displacements and each slab's far face, which DFT holds as they are. r²SCAN+rVV10 in our DFT code (PAW, 480 eV, dipole correction) relaxed up to 6 Å on each side of the interface, and the same atoms of each slab alone, for up to three pairs of endings. The values are those of the pair with the highest work of separation less the cost of its two cuts, which is the potential's less what the bare slabs gain in DFT. Band edges are those of the unstrained bulk crystals in HSE06, plus any spin–orbit shift from r²SCAN in VASP, lined up by the atoms' potentials in each slab's middle, and followed to the interface along any field there.", "check_against_measurements": {"summary": "The valence offsets were compared with published measurements on 103 pairs, whatever face was measured, and the conduction offsets on 40, many of them derived from measured gaps. They were 0.91 and 0.93 eV off (root mean square). Half of the valence offsets were within 0.38 eV, but 19 missed by over 1 eV, and the worst by 3.9 eV. Sorted afterwards, those with a face that is said to be made neutral by a partly filled plane, or with a warning of a field, did no better than predicting no change, and those with a gap of over 6 eV were about 1.2 eV off. The work and the dipole are unchecked. About a fifth of the library was added after this comparison: most of its magnets, ordered alloys and semimetals, every crystal of over 24 atoms, and those with Pr, Nd or a noble gas.", "properties": {"valence offset": {"bar": "missed, with a mean error in a change of 0.92 eV, against a bar of 0.35 and 1.76 for predicting no change", "least_change_taken_as_resolved": "0.95 eV"}, "conduction offset": {"bar": "missed, with a mean error in a change of 0.70 eV, against a bar of 0.35 and 1.42 for predicting no change", "least_change_taken_as_resolved": "0.95 eV"}}}, "known_limit": "Our DFT code often warns that a k-mesh, which is shifted off Γ, lacks the crystal's symmetry. For 107 bulk crystals with that warning, the HSE06 gaps were within 0.1 eV of VASP's. Its effect on the slabs is untested.", "warnings": ["Only those faces of Bi₂TeO₅ that have small cells were tried, so it may have one of lower energy.", "Nothing tests how far the two crystals would react in time, or whether this interface could be grown. Other faces, endings or oxygen contents can give very different values."], "caution": "Some of these results are doubtful; see the notes after them.", "substrate": {"formula": "Cu3TaSe4", "space_group": "P-43m", "lattice_lengths_A": [5.619, 5.619, 5.619], "face": "(110)", "cells_in_the_ending": 1, "outer_planes_before_relaxing": "CuSe, CuTaSe₂ at 2.0 Å (the cut goes through a plane of Cu₂Se₂, and leaves it partly filled, with CuSe)", "on_the_relaxed_bare_face": "each element's outermost atom lies at a depth of 0.0 Å for Se, 0.4 Å for Cu and 2.0 Å for Ta", "hse06_gap_eV": 2.39, "r2scan_rvv10_gap_without_spin_orbit_coupling_eV": 1.74, "spin_orbit_coupling_included": true, "bare_ionisation_energy_eV": 5.32, "bare_electron_affinity_eV": 2.92}, "film": {"formula": "Bi2TeO5", "space_group": "Aem2", "lattice_lengths_A": [11.521, 16.439, 5.494], "face": "(100)", "cells_in_the_ending": 1, "outer_planes_before_relaxing": "O₂, BiTe₂ at 0.7 Å, O₂ at 1.6 Å, O₂ at 2.3 Å", "on_the_relaxed_bare_face": "each element's outermost atom lies at a depth of 0.0 Å for O, 0.6 Å for Bi and 0.7 Å for Te", "note": "The lattice lengths are the unstrained crystal's, and the bare levels the strained film's.", "hse06_gap_eV": 3.09, "r2scan_rvv10_gap_without_spin_orbit_coupling_eV": 2.47, "spin_orbit_coupling_included": true, "bare_ionisation_energy_eV": 6.15, "bare_electron_affinity_eV": 3.07}, "fit": "2 cells of Bi₂TeO₅(100) on 2 of Cu₃TaSe₄(110), with [001] along [001], in 89.3 Å² and 208 atoms; the film is strained by +2.3% and −3.3% in the plane and +0.6% along its normal", "values": {"valence_offset_eV": -1.44, "conduction_offset_eV": -0.75, "work_of_separation_J_per_m2": 0.57, "shortest_distance_across_A": 1.95, "interface_dipole_eV": -0.61, "alignment": "staggered (type II), with the lower conduction edge in Bi₂TeO₅ and the higher valence edge in Cu₃TaSe₄"}, "standard_errors": {}, "definitions": {"valence_offset_eV": "The film's valence edge less the substrate's.", "conduction_offset_eV": "The film's conduction edge less the substrate's.", "work_of_separation_J_per_m2": "The energy to part the interface into two relaxed slabs, with the film still strained.", "shortest_distance_across_A": "The shortest distance between an atom of the substrate and one of the film.", "interface_dipole_eV": "How far joining raises the film's levels against the substrate's, from where a common vacuum level puts them."}, "search": ["the learned potential PET-MAD, with D3's dispersion, relaxed 32 placings, and has a work of separation of 0.61 J/m² for this one", "Cu₃TaSe₄ ends, before relaxing and in one cell of its face, in CuSe, CuTaSe₂ at 2.0 Å (the cut goes through a plane of Cu₂Se₂, and leaves it partly filled, with CuSe)", "Bi₂TeO₅ ends, before relaxing and in one cell of its face, in O₂, BiTe₂ at 0.7 Å, O₂ at 1.6 Å, O₂ at 2.3 Å"], "other_endings": [], "bonding": "shortest distance across 1.95 Å (O–Cu, the film's atom first); contacts within 1.17 times their covalent radii and 0.7 Å of both atoms' shortest: O–Cu 2.2 per nm² at 1.95–1.96 Å, Bi–Se 1.1 per nm² at 3.10 Å", "structure": {"cell_A": [[5.619, 0.0, 0.0], [0.0, 15.894, 0.0], [0.0, 0.0, 57.6]], "symbols": "Se Cu Cu Ta Se Se Se Cu Cu Se Cu Ta Se Se Se Cu Cu Se Cu Ta Se Se Se Cu Cu Se Cu Ta Se Se Se Cu Cu Se Cu Ta Se Se Cu Se Se Cu Cu Ta Se Se Se Cu Cu Se Cu Ta Se Se Se Cu Cu Se Cu Ta Se Se Se Cu Cu Se Cu Ta Se Se Se Cu Cu Se Cu Ta Se Se Cu Se O O Bi Te Te O O O O O Bi Bi Bi O O O O O O Bi Bi Bi O O O O O Te Te Bi O O O O Bi Te Te O O O O O Bi Bi Bi O O O O O O Bi Bi Bi O O O O O Te Te Bi O O O O Bi Te Te O O O O O Bi Bi Bi O O O O O O Bi Bi Bi O O O O O Te Te Bi O O O O Bi Te Te O O O O O Bi Bi Bi O O O O O O Bi Bi Bi O O O O O Te Te Bi O O", "substrate_atoms": 80, "positions_from_the_learned_potential_A": [[4.29, 4.2, 7.23], [3.06, 6.09, 7.73], [0.01, 4.0, 9.25], [2.81, 3.97, 9.2], [1.39, 6.02, 9.34], [1.41, 2.01, 9.18], [4.22, 0.0, 11.22], [2.75, 1.96, 11.2], [2.86, 5.93, 11.27], [4.2, 3.93, 11.21], [0.0, 0.0, 13.21], [2.81, 0.0, 13.21], [1.4, 2.0, 13.21], [1.4, 5.95, 13.21], [4.22, 3.97, 15.19], [2.81, 5.96, 15.2], [2.81, 1.99, 15.2], [4.22, 0.0, 15.21], [0.0, 3.97, 17.19], [2.81, 3.97, 17.19], [1.4, 5.97, 17.19], [1.4, 1.98, 17.19], [4.22, 0.0, 19.16], [2.81, 1.99, 19.17], [2.81, 5.96, 19.17], [4.22, 3.97, 19.19], [0.0, 0.0, 21.16], [2.81, 0.0, 21.16], [1.4, 2.0, 21.16], [1.4, 5.95, 21.16], [4.03, 3.99, 23.14], [2.67, 6.01, 23.25], [2.72, 1.94, 23.16], [4.23, 0.04, 23.15], [5.42, 3.9, 25.1], [2.57, 3.87, 25.11], [1.19, 5.9, 25.26], [1.18, 1.91, 25.04], [1.99, 5.12, 27.42], [3.97, 3.58, 27.04], [4.29, 12.15, 7.23], [3.06, 14.04, 7.73], [0.01, 11.94, 9.25], [2.81, 11.91, 9.2], [1.39, 13.97, 9.34], [1.41, 9.96, 9.18], [4.22, 7.95, 11.22], [2.75, 9.91, 11.2], [2.86, 13.88, 11.27], [4.2, 11.88, 11.21], [0.0, 7.95, 13.21], [2.81, 7.95, 13.21], [1.4, 9.94, 13.21], [1.4, 13.9, 13.21], [4.22, 11.92, 15.19], [2.81, 13.91, 15.2], [2.81, 9.93, 15.2], [4.22, 7.95, 15.21], [0.0, 11.92, 17.19], [2.81, 11.92, 17.19], [1.4, 13.92, 17.19], [1.4, 9.92, 17.19], [4.22, 7.95, 19.16], [2.81, 9.93, 19.17], [2.81, 13.91, 19.17], [4.22, 11.92, 19.19], [0.0, 7.95, 21.16], [2.81, 7.95, 21.16], [1.4, 9.94, 21.16], [1.4, 13.9, 21.16], [4.39, 11.92, 23.04], [2.94, 13.87, 23.07], [2.89, 9.98, 23.11], [4.2, 7.92, 23.16], [0.35, 11.97, 24.89], [3.14, 11.95, 25.14], [1.74, 13.99, 25.16], [1.72, 10.01, 25.21], [3.35, 14.0, 26.91], [4.75, 12.09, 26.95], [0.67, 11.69, 50.37], [0.68, 14.98, 50.37], [4.88, 13.34, 49.78], [2.01, 10.6, 49.64], [2.01, 0.19, 49.64], [3.16, 11.85, 48.85], [3.18, 14.85, 48.85], [1.13, 10.05, 48.08], [1.13, 0.75, 48.09], [5.52, 13.35, 47.83], [1.84, 13.35, 46.8], [4.81, 10.74, 46.64], [4.81, 0.05, 46.64], [0.8, 11.92, 45.6], [0.8, 14.77, 45.6], [3.11, 1.43, 45.36], [0.3, 1.42, 45.38], [3.61, 14.77, 45.14], [3.62, 11.93, 45.13], [2.01, 0.05, 44.1], [2.01, 10.74, 44.11], [4.66, 13.35, 43.91], [2.68, 13.36, 42.96], [3.88, 0.82, 42.55], [3.89, 9.98, 42.55], [0.26, 14.77, 41.94], [0.25, 11.93, 41.94], [4.85, 0.2, 41.09], [4.86, 10.6, 41.09], [1.96, 13.35, 41.01], [3.56, 14.94, 40.33], [3.55, 11.75, 40.33], [0.74, 11.74, 38.82], [0.74, 14.93, 38.82], [4.75, 13.34, 38.16], [2.04, 10.59, 38.06], [2.04, 0.19, 38.06], [3.04, 11.93, 37.21], [3.06, 14.76, 37.21], [1.06, 9.97, 36.6], [1.07, 0.81, 36.6], [5.49, 13.35, 36.21], [1.84, 13.34, 35.23], [4.81, 10.75, 35.04], [4.81, 0.04, 35.05], [0.8, 11.92, 34.01], [0.8, 14.77, 34.0], [3.11, 1.43, 33.77], [0.3, 1.42, 33.79], [3.59, 14.79, 33.53], [3.52, 11.98, 33.61], [1.97, 0.08, 32.53], [2.0, 10.72, 32.55], [4.55, 13.33, 32.32], [2.58, 13.38, 31.34], [3.92, 0.72, 30.85], [4.4, 10.24, 31.53], [0.4, 14.91, 30.09], [5.6, 12.16, 30.11], [4.83, 0.22, 29.3], [4.67, 10.55, 29.69], [1.85, 13.2, 29.42], [3.48, 14.99, 28.58], [2.88, 11.09, 29.44], [3.48, 3.74, 50.37], [3.49, 7.03, 50.37], [2.07, 5.4, 49.78], [4.82, 2.65, 49.64], [4.82, 8.14, 49.64], [0.35, 3.9, 48.85], [0.37, 6.9, 48.85], [3.94, 2.1, 48.08], [3.94, 8.7, 48.09], [2.71, 5.4, 47.83], [4.65, 5.4, 46.8], [2.0, 2.79, 46.64], [2.0, 8.0, 46.64], [3.61, 3.97, 45.6], [3.61, 6.82, 45.6], [0.3, 9.38, 45.36], [3.11, 9.36, 45.38], [0.8, 6.82, 45.14], [0.81, 3.99, 45.13], [4.82, 8.0, 44.1], [4.82, 2.8, 44.11], [1.85, 5.41, 43.91], [5.49, 5.41, 42.96], [1.07, 8.77, 42.55], [1.08, 2.03, 42.55], [3.07, 6.83, 41.94], [3.06, 3.98, 41.94], [2.04, 8.15, 41.09], [2.05, 2.65, 41.09], [4.77, 5.4, 41.01], [0.75, 6.99, 40.33], [0.74, 3.8, 40.33], [3.55, 3.8, 38.82], [3.55, 6.98, 38.82], [1.94, 5.39, 38.16], [4.85, 2.64, 38.06], [4.85, 8.14, 38.06], [0.23, 3.98, 37.21], [0.25, 6.82, 37.21], [3.87, 2.03, 36.6], [3.88, 8.75, 36.6], [2.68, 5.4, 36.21], [4.65, 5.4, 35.23], [2.0, 2.8, 35.04], [2.0, 7.99, 35.05], [3.61, 3.97, 34.01], [3.61, 6.82, 34.0], [0.3, 9.38, 33.77], [3.11, 9.36, 33.79], [0.78, 6.8, 33.6], [0.81, 4.01, 33.54], [4.81, 8.02, 32.51], [4.82, 2.82, 32.51], [1.77, 5.45, 32.32], [5.43, 5.38, 31.39], [1.46, 8.25, 31.06], [1.21, 2.27, 31.12], [3.85, 7.7, 29.61], [3.34, 3.9, 30.29], [2.05, 8.14, 29.28], [2.14, 2.64, 29.54], [4.93, 5.41, 29.38], [1.44, 6.37, 28.9], [0.89, 3.84, 28.75]], "relaxed_positions_A": [[4.29, 4.2, 7.23], [3.06, 6.09, 7.73], [0.01, 4.0, 9.25], [2.81, 3.97, 9.2], [1.39, 6.02, 9.34], [1.41, 2.01, 9.18], [4.22, 0.0, 11.22], [2.75, 1.96, 11.2], [2.86, 5.93, 11.27], [4.2, 3.93, 11.21], [0.0, 0.0, 13.21], [2.81, 0.0, 13.21], [1.4, 2.0, 13.21], [1.4, 5.95, 13.21], [4.22, 3.97, 15.19], [2.81, 5.96, 15.2], [2.81, 1.99, 15.2], [4.22, 0.0, 15.21], [0.0, 3.97, 17.19], [2.81, 3.97, 17.19], [1.4, 5.97, 17.19], [1.4, 1.98, 17.19], [4.22, 0.0, 19.16], [2.81, 1.99, 19.17], [2.81, 5.96, 19.17], [4.22, 3.97, 19.19], [0.0, 0.0, 21.16], [2.81, 0.0, 21.16], [1.4, 2.0, 21.16], [1.4, 5.95, 21.16], [4.04, 3.99, 23.13], [2.7, 6.01, 23.22], [2.71, 1.94, 23.17], [4.24, 0.04, 23.15], [5.4, 3.93, 25.1], [2.56, 3.92, 25.08], [1.18, 5.95, 25.19], [1.19, 1.94, 25.06], [2.19, 5.44, 27.3], [3.92, 3.74, 27.06], [4.29, 12.15, 7.23], [3.06, 14.04, 7.73], [0.01, 11.94, 9.25], [2.81, 11.91, 9.2], [1.39, 13.97, 9.34], [1.41, 9.96, 9.18], [4.22, 7.95, 11.22], [2.75, 9.91, 11.2], [2.86, 13.88, 11.27], [4.2, 11.88, 11.21], [0.0, 7.95, 13.21], [2.81, 7.95, 13.21], [1.4, 9.94, 13.21], [1.4, 13.9, 13.21], [4.22, 11.92, 15.19], [2.81, 13.91, 15.2], [2.81, 9.93, 15.2], [4.22, 7.95, 15.21], [0.0, 11.92, 17.19], [2.81, 11.92, 17.19], [1.4, 13.92, 17.19], [1.4, 9.92, 17.19], [4.22, 7.95, 19.16], [2.81, 9.93, 19.17], [2.81, 13.91, 19.17], [4.22, 11.92, 19.19], [0.0, 7.95, 21.16], [2.81, 7.95, 21.16], [1.4, 9.94, 21.16], [1.4, 13.9, 21.16], [4.37, 11.93, 23.04], [2.92, 13.88, 23.09], [2.88, 9.98, 23.12], [4.21, 7.93, 23.16], [0.28, 11.98, 24.94], [3.07, 11.96, 25.13], [1.68, 14.01, 25.17], [1.65, 10.02, 25.19], [3.28, 14.01, 26.92], [4.63, 12.08, 26.98], [0.71, 11.66, 50.39], [0.72, 14.96, 50.4], [4.92, 13.32, 49.81], [2.05, 10.58, 49.66], [2.05, 0.17, 49.67], [3.21, 11.83, 48.88], [3.22, 14.83, 48.88], [1.17, 10.03, 48.1], [1.17, 0.73, 48.12], [5.56, 13.32, 47.86], [1.89, 13.32, 46.83], [4.85, 10.71, 46.66], [4.85, 0.03, 46.67], [0.84, 11.89, 45.63], [0.84, 14.75, 45.62], [3.15, 1.41, 45.39], [0.34, 1.39, 45.41], [3.65, 14.74, 45.17], [3.66, 11.91, 45.16], [2.05, 0.03, 44.12], [2.05, 10.72, 44.14], [4.7, 13.33, 43.94], [2.73, 13.33, 42.98], [3.92, 0.8, 42.58], [3.93, 9.96, 42.58], [0.3, 14.75, 41.97], [0.29, 11.9, 41.97], [4.9, 0.18, 41.12], [4.9, 10.57, 41.11], [2.0, 13.32, 41.03], [3.6, 14.92, 40.36], [3.59, 11.72, 40.36], [0.78, 11.72, 38.85], [0.78, 14.91, 38.84], [4.8, 13.31, 38.18], [2.08, 10.57, 38.09], [2.08, 0.17, 38.09], [3.08, 11.9, 37.23], [3.1, 14.74, 37.23], [1.11, 9.95, 36.63], [1.11, 0.78, 36.62], [5.53, 13.32, 36.23], [1.88, 13.32, 35.25], [4.85, 10.72, 35.07], [4.85, 0.02, 35.08], [0.84, 11.89, 34.03], [0.84, 14.75, 34.03], [3.15, 1.41, 33.8], [0.34, 1.39, 33.81], [3.65, 14.77, 33.54], [3.56, 11.95, 33.64], [2.01, 0.07, 32.55], [2.04, 10.7, 32.58], [4.58, 13.29, 32.33], [2.59, 13.31, 31.39], [3.97, 0.77, 30.81], [4.47, 10.22, 31.57], [0.36, 14.83, 30.14], [5.61, 12.1, 30.12], [4.85, 0.17, 29.29], [4.68, 10.48, 29.73], [1.85, 13.13, 29.47], [3.46, 14.98, 28.6], [2.89, 11.01, 29.54], [3.52, 3.72, 50.39], [3.53, 7.01, 50.4], [2.11, 5.37, 49.81], [4.86, 2.63, 49.66], [4.86, 8.12, 49.67], [0.4, 3.88, 48.88], [0.41, 6.88, 48.88], [3.98, 2.08, 48.1], [3.98, 8.67, 48.12], [2.75, 5.37, 47.86], [4.7, 5.37, 46.83], [2.04, 2.77, 46.66], [2.04, 7.98, 46.67], [3.65, 3.95, 45.63], [3.65, 6.8, 45.62], [0.34, 9.35, 45.39], [3.15, 9.34, 45.41], [0.84, 6.8, 45.17], [0.85, 3.96, 45.16], [4.86, 7.97, 44.12], [4.86, 2.77, 44.14], [1.89, 5.38, 43.94], [5.54, 5.39, 42.98], [1.11, 8.74, 42.58], [1.12, 2.01, 42.58], [3.11, 6.8, 41.97], [3.1, 3.96, 41.97], [2.09, 8.12, 41.12], [2.09, 2.63, 41.11], [4.81, 5.37, 41.03], [0.79, 6.97, 40.36], [0.78, 3.78, 40.36], [3.59, 3.77, 38.85], [3.59, 6.96, 38.84], [1.99, 5.37, 38.18], [4.89, 2.62, 38.09], [4.89, 8.12, 38.09], [0.27, 3.96, 37.23], [0.29, 6.79, 37.23], [3.91, 2.0, 36.63], [3.92, 8.73, 36.62], [2.72, 5.37, 36.23], [4.69, 5.37, 35.25], [2.04, 2.78, 35.07], [2.04, 7.96, 35.08], [3.65, 3.95, 34.03], [3.65, 6.8, 34.03], [0.34, 9.35, 33.8], [3.15, 9.34, 33.81], [0.81, 6.78, 33.66], [0.84, 4.0, 33.62], [4.85, 8.0, 32.54], [4.88, 2.81, 32.54], [1.82, 5.43, 32.38], [5.47, 5.34, 31.49], [1.45, 8.13, 31.12], [1.4, 2.28, 31.33], [3.84, 7.89, 29.65], [3.32, 3.97, 30.31], [2.02, 8.14, 29.34], [2.14, 2.66, 29.66], [5.0, 5.36, 29.47], [1.6, 6.31, 28.95], [0.69, 3.68, 29.02]], "largest_force_eV_per_A": 0.046}, "notes_on_the_results": {"warnings": ["Cu₃TaSe₄'s bare levels, and so the dipole, are those of its partly filled plane, and may be far from a real surface's. So may the line-up, where the crystals hardly bond.", "The joined cell has rearranged, moving an atom of O in Bi₂TeO₅ by 1.5 Å, and another search could end elsewhere."]}, "run_times": ["structure search with the learned potential PET-MAD and D3 (208 atoms): 698 s on 16 vCPUs (AMD EPYC).", "r²SCAN+rVV10 potentials and edges of a bulk crystal in our DFT code, 2 runs (8 to 32 atoms): 5 to 11 s each on 16 vCPUs (AMD EPYC).", "HSE06 band edges of a bulk crystal in our DFT code (8 atoms): 12 s on 16 vCPUs (AMD EPYC).", "HSE06 band edges of a bulk crystal in our DFT code (32 atoms): 25 s on 60 vCPUs (AMD EPYC).", "r²SCAN+rVV10 relaxation of a slab in our DFT code, 3 runs (80 to 208 atoms): 125 to 3,748 s each on 16 vCPUs (AMD EPYC, Intel Xeon).", "r²SCAN+rVV10 single point of a slab in our DFT code, 3 runs (80 to 208 atoms): 59 to 969 s each on 16 vCPUs (AMD EPYC, Intel Xeon)."]}